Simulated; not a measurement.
{"material": "perovskite SrTiO₃ with 1 La for Sr and 1 Sc for Ti in 8 formula units, with its cations in a quasi-random order, stress-free", "wanted": "its energy against competing phases", "series": ["perovskite SrTiO₃ with 1 La for Sr and 1 M for Ti in 8 formula units, with its cations in a quasi-random order, stress-free: M changes", "perovskite SrTiO₃ with 1 La for Sr in 8 formula units, made neutral, with its cations in a quasi-random order, stress-free: what makes it neutral changes", "perovskite SrTiO₃ with n times 1 La for Sr and 1 Sc for Ti, with its cations in a quasi-random order, stress-free: the share changes", "perovskite SrTiO₃ with 1 M for Sr and 1 Sc for Ti in 8 formula units, with its cations in a quasi-random order, stress-free: M changes", "perovskite ATiO₃ with 1 La for A and 1 Sc for Ti in 8 formula units, with its cations in a quasi-random order, stress-free: A changes"], "method": "Plane-wave PAW DFT in VASP 6.6.1 (a patched build, r10), at 0 K and without spin, in a neutral periodic cell, Sr₇LaTi₇ScO₂₄. It has a cutoff of 600 eV, mostly the GW potentials, a correction for Pulay stress, and 8 k-points, moved a quarter of a step off Γ. Its cations' order is the one in that cell whose pair correlations are nearest to a random alloy's. The learned potential PET-MAD searched for distortions from 34 shaken starts, and PBEsol relaxed its lowest 3 minima and went on from the lowest. Each functional relaxed the atoms and the lattice itself, and went on downhill wherever a vibration at Γ was unstable, alone or with a strain, whose stiffness was taken from the learned potential. So only distortions with this cell's period were tried. Each other phase has its own search and relaxations, in a cell and on a k-mesh of its own. HSE06's energies are for the r²SCAN+rVV10 structures, as PBEsol's on a fine k-mesh plus the hybrid's change from it on a coarse one.", "definitions": "A formula unit is that of the undoped host, SrTiO₃, with its share of any added or missing atoms. Energies have no zero-point or thermal part, and no surfaces. A cell's framework is the bonds of the cations on Ti's sites, up to 1.3 times each one's mean length. The cell counts as its phase while it keeps most of the ideal framework's bonds, gains few others, and keeps roughly its shape, so it may be tilted, distorted, or rebuilt around a dopant. Coordinations are Hoppe's effective ones. Other compounds of these elements, which weren't tried, may lie lower.", "known_errors": ["These energies have no check against measurements for such oxides.", "In four cases, finer k-meshes moved these energies by up to 1.5 meV per formula unit (6% of that difference), and HSE06's by up to 4 meV (1% of that one).", "A doped cell is one arrangement, and not an average over them. So the arrangement, and the cell's shape, can decide the sign of a change, and of a trend with the share.", "The learned potential slightly favours polar forms. Of the first 135 cells that were searched again from another seed, two ended lower, by 1 and 4 meV per formula unit. "], "a_formula_unit_could_split_into": {"perovskite SrTiO₃": 0.875, "perovskite LaScO₃": 0.125}, "its energy over the compounds into which it could split, in meV per formula unit": {"r²SCAN+rVV10": 25.8, "PBEsol": 23.4, "LDA": 26.1, "HSE06": 25.5, "methods_agree_on_the_sign": "yes"}, "each_phase_in_r²SCAN+rVV10": {"perovskite": {"space_group": "R3", "a_b_c_A": [3.919, 3.919, 3.919], "volume_per_formula_unit_A3": 60.17, "mean_bond_A_and_coordination": {"Sr": [2.731, 10.8], "La": [2.66, 10.4], "Ti": [1.948, 5.8], "Sc": [2.056, 6.0]}, "framework's_bonds": {"ideal": 48, "lost": 0, "new": 0}, "largest_shift_from_an_ideal_site_A": 0.28, "HSE06_gap_eV": 3.72}, "perovskite SrTiO₃": {"space_group": "Cc", "a_b_c_A": [3.899, 3.899, 3.894], "volume_per_formula_unit_A3": 59.2, "mean_bond_A_and_coordination": {"Sr": [2.743, 11.7], "Ti": [1.949, 5.9]}, "framework's_bonds": {"ideal": 24, "lost": 0, "new": 0}, "largest_shift_from_an_ideal_site_A": 0.13, "HSE06_gap_eV": 3.49}, "perovskite LaScO₃": {"space_group": "Pnma", "a_b_c_A": [4.045, 4.045, 4.036], "volume_per_formula_unit_A3": 66.01, "mean_bond_A_and_coordination": {"La": [2.518, 6.6], "Sc": [2.098, 6.0]}, "framework's_bonds": {"ideal": 24, "lost": 0, "new": 0}, "largest_shift_from_an_ideal_site_A": 0.58, "HSE06_gap_eV": 5.87}}, "run_times": ["a search with the learned potential PET-MAD, 3 runs (20 to 40 atoms): 70 to 315 s each on 16 vCPUs (AMD EPYC).", "PBEsol relaxation in VASP, 4 runs (40 atoms): 311 to 597 s each on 32 vCPUs (AMD EPYC, Intel Xeon).", "PBEsol forces on displaced atoms in VASP, 5 runs (40 atoms): 1,847 to 2,462 s each on 32 vCPUs (AMD EPYC, Intel Xeon).", "r²SCAN+rVV10 relaxation in VASP (40 atoms): 952 s on 32 vCPUs (AMD EPYC).", "PBEsol permittivity and Born charges by perturbation theory in VASP, 2 runs (40 atoms): 2,196 to 2,205 s each on 32 vCPUs (AMD EPYC).", "r²SCAN+rVV10 forces on displaced atoms in VASP, 5 runs (40 atoms): 717 to 1,292 s each on 32 vCPUs (AMD EPYC).", "r²SCAN+rVV10 relaxation under constant forces in VASP, 10 runs (40 atoms): 1,020 to 1,975 s each on 32 vCPUs (AMD EPYC, Intel Xeon).", "r²SCAN+rVV10 levels on a fine mesh in VASP (40 atoms): 1,042 s on 32 vCPUs (AMD EPYC).", "PBEsol relaxation under constant forces in VASP, 4 runs (40 atoms): 253 to 1,302 s each on 32 vCPUs (AMD EPYC, Intel Xeon).", "PBEsol levels on a fine mesh in VASP, 2 runs (40 atoms): 640 to 699 s each on 32 vCPUs (AMD EPYC, Intel Xeon).", "LDA relaxation in VASP (40 atoms): 761 s on 32 vCPUs (AMD EPYC).", "LDA forces on displaced atoms in VASP, 2 runs (40 atoms): 273 to 1,456 s each on 32 vCPUs (AMD EPYC).", "LDA permittivity and Born charges by perturbation theory in VASP (40 atoms): 2,295 s on 32 vCPUs (Intel Xeon).", "LDA relaxation under constant forces in VASP, 2 runs (40 atoms): 716 to 1,115 s each on 32 vCPUs (AMD EPYC).", "LDA levels on a fine mesh in VASP (40 atoms): 755 s on 32 vCPUs (AMD EPYC).", "HSE06 single point in VASP, 3 runs (20 to 40 atoms): 371 to 1,511 s each on 32 vCPUs (AMD EPYC).", "dielectric-dependent hybrid single point in VASP (40 atoms): 1,274 s on 32 vCPUs (AMD EPYC).", "PBEsol relaxation in VASP, 4 runs (20 atoms): 125 to 726 s each on 16 vCPUs (AMD EPYC).", "PBEsol forces on displaced atoms in VASP, 4 runs (20 atoms): 819 to 1,289 s each on 16 vCPUs (AMD EPYC).", "r²SCAN+rVV10 relaxation in VASP, 3 runs (20 atoms): 293 to 1,237 s each on 16 vCPUs (AMD EPYC, Intel Xeon).", "PBEsol permittivity and Born charges by perturbation theory in VASP, 2 runs (20 atoms): 1,308 to 2,696 s each on 16 vCPUs (AMD EPYC).", "r²SCAN+rVV10 forces on displaced atoms in VASP, 5 runs (20 atoms): 593 to 1,093 s each on 16 vCPUs (AMD EPYC, Intel Xeon).", "LDA relaxation in VASP, 2 runs (20 atoms): 294 to 856 s each on 16 vCPUs (AMD EPYC).", "LDA forces on displaced atoms in VASP, 3 runs (20 atoms): 135 to 513 s each on 16 vCPUs (AMD EPYC).", "PBEsol levels on a fine mesh in VASP, 2 runs (20 atoms): 169 to 176 s each on 16 vCPUs (AMD EPYC)."]}